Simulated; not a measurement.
{"property": "segregation of a dopant, solute or vacancy to a planar fault", "host": "Si", "host_structure": "diamond-cubic", "fault": "extrinsic stacking fault on (1 1 1)", "guest": "V on a site of Si, at a charge of +1", "series": ["Guests on sites of Si at the extrinsic stacking fault on (1 1 1) in diamond-cubic Si"], "definition": "A segregation energy is that of the cell with the guest at a site, less that with it at the reference, 14.6 Å from the fault's middle. A negative one means that the fault binds the guest. The cell has a uniform background of opposite charge, and no free carriers. The record is for this charge alone, which needn't be the stable one.", "method": "r²SCAN, with plane waves and PAW, in a fixed periodic cell of 240 sites, in which the faults lie 31 Å apart and the guest 13.3 Å from its images. The learned potential PET-MAD, which knows no charge, relaxed 24 starts, with the guest or its neighbours pushed off each site. r²SCAN relaxed every atom, from each ideal site, shaken and without symmetry. The plane waves faded out smoothly about a cutoff of 390 eV, with Gaussian smearing of 0.01 eV, and energies are taken to zero width. The k-mesh was 2×2×1, shifted off Γ. The DFT code's search for lower electronic states ran on each final structure, and included magnetic ones. HSE06 and PBEsol repeated the main sites as single points on r²SCAN's structures, at 360 and 360 eV. The structures were scaled by 0.998 for PBEsol, which brings the pure host to that functional's own volume. There is no spin–orbit coupling, and no vibration or temperature. Neighbours are listed out to 2.88 Å, or to 1.22 times the nearest one's distance if that is more.", "known_errors": "No segregation energy has been checked against a measurement. Wider or longer cells moved ten guests' energies by 0.003 eV (3%) on average, and at most by 0.019. A search with about three times the starts, and harder shakes, changed one of 32 cases drawn at random by over 0.01 eV: an interstitial H, by 0.08. None of those guests had a lone pair.", "doubts": ["Some of these results are doubtful; see the notes after them."], "segregation_energy_on_the_site_nearest_the_fault's_middle_eV": {"r2SCAN": 0.031, "HSE06": 0.017, "PBEsol": 0.05}, "agreement": "The methods agree on the sign. They span 0.033, or 101% of their mean size.", "lowest_site_near_the_fault": {"height_ang": -5.13, "segregation_energy_eV": {"r2SCAN": 0.006, "HSE06": -0.003, "PBEsol": 0.025}}, "sites": [{"height_ang": -1.18, "segregation_energy_eV": {"r2SCAN": 0.031, "HSE06": 0.017, "PBEsol": 0.05}, "r2SCAN": {"without_the_guest": {"stacking": "cubic", "neighbours_ang": "4 Si at 2.357", "bader_charge_e": 0.01}, "neighbours_ang": "2 Si at 2.439, 1 Si at 2.444, 1 Si at 2.455", "move_off_the_site_ang": 0.09, "bader_charge_e": 0.94, "moment_muB": 1.29, "gap_on_a_mesh_that_misses_the_band_edges_eV": 0.0}}, {"height_ang": -1.96, "segregation_energy_eV": {"r2SCAN": 0.068, "HSE06": 0.05, "PBEsol": 0.088}, "r2SCAN": {"without_the_guest": {"stacking": "hexagonal", "neighbours_ang": "3 Si at 2.358, 1 Si at 2.376", "bader_charge_e": -0.01}, "neighbours_ang": "2 Si at 2.438, 2 Si at 2.450", "move_off_the_site_ang": 0.03, "bader_charge_e": 0.93, "moment_muB": 1.3, "gap_on_a_mesh_that_misses_the_band_edges_eV": 0.0}}, {"height_ang": -4.34, "segregation_energy_eV": {"r2SCAN": 0.048}, "r2SCAN": {"without_the_guest": {"stacking": "hexagonal", "neighbours_ang": "3 Si at 2.359, 1 Si at 2.376", "bader_charge_e": -0.01}, "neighbours_ang": "1 Si at 2.435, 1 Si at 2.440, 2 Si at 2.449", "move_off_the_site_ang": 0.04, "bader_charge_e": 0.93, "moment_muB": 1.29, "gap_on_a_mesh_that_misses_the_band_edges_eV": 0.0}}, {"height_ang": -5.13, "segregation_energy_eV": {"r2SCAN": 0.006, "HSE06": -0.003, "PBEsol": 0.025}, "r2SCAN": {"without_the_guest": {"stacking": "cubic", "neighbours_ang": "4 Si at 2.358", "bader_charge_e": 0.01}, "neighbours_ang": "3 Si at 2.443, 1 Si at 2.449", "move_off_the_site_ang": 0.05, "bader_charge_e": 0.93, "moment_muB": 1.26, "gap_on_a_mesh_that_misses_the_band_edges_eV": 0.0}}, {"height_ang": -13.77, "segregation_energy_eV": {"r2SCAN": 0.003}, "r2SCAN": {"without_the_guest": {"stacking": "cubic", "neighbours_ang": "4 Si at 2.357", "bader_charge_e": 0.0}, "neighbours_ang": "4 Si at 2.438", "move_off_the_site_ang": 0.0, "bader_charge_e": 0.92, "moment_muB": 1.2, "gap_on_a_mesh_that_misses_the_band_edges_eV": 0.0}}, {"height_ang": 14.56, "role": "the reference", "stands_at_eV": 0.0, "r2SCAN": {"without_the_guest": {"stacking": "cubic", "neighbours_ang": "4 Si at 2.357", "bader_charge_e": 0.0}, "neighbours_ang": "4 Si at 2.438", "move_off_the_site_ang": 0.0, "bader_charge_e": 0.92, "moment_muB": 1.21, "gap_on_a_mesh_that_misses_the_band_edges_eV": 0.0}}], "clean_fault_r2SCAN": {"energy_mJ_per_m2": 41.8, "expansion_along_the_normal_ang": 0.036, "volume_for_each_site_ang3": 20.2}, "perfect_crystal_r2SCAN": {"space_group": "Fd-3m (227)", "unstrained_cell_to_which_the_indices_refer": {"a_ang": 5.444, "b_ang": 5.444, "c_ang": 5.444, "alpha": 90.0, "beta": 90.0, "gamma": 90.0}, "bulk_modulus_at_fixed_shape_and_sites_GPa": 97, "unstrained_gap_eV": 0.77}, "structures_r2SCAN": {"about": "The atoms are those nearest the guest, in Å from it, with z along the fault's normal.", "cell_ang": [[11.55, -6.668, 0.0], [0.0, 13.336, 0.0], [0.0, 0.0, 31.47]], "at_a_height_of_-1.18_ang": ["V 0.000 0.000 0.000", "Si 2.018 -1.150 -0.745", "Si 0.014 2.322 -0.745", "Si -2.027 -1.172 -0.699", "Si -0.035 -0.022 2.455", "Si -1.919 -1.110 -3.070", "Si 0.008 2.247 -3.101", "Si 1.952 -1.119 -3.101", "Si 0.015 0.007 -3.860", "Si -1.936 3.340 0.089", "Si 1.925 -3.348 0.089", "Si 1.947 3.362 0.084", "Si 3.885 0.003 0.084", "Si -3.891 0.003 0.096", "Si -1.942 -3.374 0.096", "Si 1.909 1.100 3.212", "Si -1.943 1.107 3.241", "Si -0.012 -2.240 3.242"], "at_the_reference": ["V 0.000 0.000 0.000", "Si -0.001 -0.030 2.438", "Si 1.977 1.162 -0.827", "Si 0.000 -2.305 -0.793", "Si -1.978 1.162 -0.826", "Si -0.001 2.222 3.135", "Si 3.850 -0.007 0.002", "Si -3.850 -0.007 0.002", "Si -0.001 -2.216 -3.149", "Si 1.935 3.360 -0.006", "Si -1.936 3.360 -0.006", "Si -1.940 -3.359 0.004", "Si 1.939 -3.360 0.004", "Si -1.941 -1.133 3.165", "Si 1.940 -1.133 3.165", "Si 1.935 1.126 -3.173", "Si -1.937 1.126 -3.173"]}, "notes_on_the_results": {"doubts": ["In r²SCAN the DFT code warned of lowered_symmetry.", "At some sites the cell has almost no gap, so a level is partly filled, and the guest needn't have the cell's charge.", "The cell has no gap at any site in r²SCAN, so this may be a neutral V beside a hole in the valence band."]}, "run_times": ["r²SCAN relaxation of the perfect crystal, in the DFT code (2 atoms): 6 s on 8 vCPUs (AMD EPYC).", "r²SCAN relaxation of a fault, with single points of it and of the perfect crystal, in the DFT code (20 atoms): 30 s on 16 vCPUs (AMD EPYC).", "a search of a guest's sites and forms on the learned potential PET-MAD (240 atoms): 141 s on 16 vCPUs (AMD EPYC).", "r²SCAN runs of the wide cell without a guest, in the DFT code, 2 runs (240 atoms): 38 to 51 s each on 16 vCPUs (AMD EPYC, AMD EPYC 9755).", "r²SCAN relaxation and single point of a guest at one site, in the DFT code, 6 runs (240 atoms): 2,271 to 7,368 s each on 16 vCPUs (AMD EPYC, Intel Xeon).", "HSE06 single points on r²SCAN's structures, in the DFT code (240 atoms): 355 s on one H100.", "PBEsol search for the perfect crystal's volume, in the DFT code (2 atoms): 4 s on 8 vCPUs (AMD EPYC).", "PBEsol single points on r²SCAN's structures, in the DFT code, 4 runs (240 atoms): 644 to 1,059 s each on 16 vCPUs (AMD EPYC 9755, Intel Xeon 6975P-C)."]}